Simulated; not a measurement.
{"formula": "SrLa2RhO6", "space_group": "P2_1/c", "property": "lattice thermal conductivity", "of": {"temperature_K": 300}, "method": {"name": "harmonic phonons by finite displacements in r²SCAN", "program": "Our DFT code for the forces and phonopy 4.13 for the interpolation, with our own scripts for the force constants and sums", "known_error": "In our tests of r²SCAN, 11 of 136 crystals with a measured structure had an imaginary mode, and in 7 crystals whose lowest mode was at 20i to 73i cm⁻¹, VASP's lay within 9 cm⁻¹ of it."}, "notes": ["Wavevectors q are in the reciprocal axes of the conventional cell.", "The remaining notes are on the crystal's structure and ground state.", "r²SCAN can choose the wrong magnetic order, or give one to a crystal that really has none."], "caution": "Some of these results are doubtful; see the notes after them.", "values": {"conductivity_W_per_m_K": null}, "structure": {"cell": {"a": 5.721, "b": 6.115, "c": 10.143, "beta": 125.21}, "sites": [["La", "4e", 0.2246, 0.0587, 0.7463], ["Sr", "2a", 0, 0, 0], ["Rh", "2d", 0.5, 0, 0.5], ["O", "4e", 0.1647, 0.1755, 0.4465], ["O", "4e", 0.2498, 0.721, 0.4193], ["O", "4e", 0.4077, 0.0632, 0.2809]], "relaxed_in": "r²SCAN", "starting_structure": "a guess, made by putting other elements into a known structure and scaling its cell"}, "ground_state": {"method": "r²SCAN", "program": "our DFT code", "energy_above_hull_meV_per_atom": 68, "magnetic_order": "ferromagnetic"}, "notes_on_the_results": {"notes": ["No conductivity was calculated, since the Boltzmann equation needs every phonon to be real.", "With so small a gap the electrons are smeared by 0.15 eV, as a metal's are, which can put some of them across it.", "There are imaginary modes at 1 of the 8 wavevectors that were calculated. The lowest calculated mode is 57i cm⁻¹ at q = (1/2, 0, 0). It has 38% of its kinetic energy on La, 33% on O and 30% on Sr. O moves furthest. So the crystal would distort at 0 K, unless zero-point motion prevents it. Heat can make such a structure stable, which harmonic phonons can't show.", "The remaining notes are on the crystal's structure and ground state.", "The crystal's relaxation moved far from the starting structure.", "Without a U, the gap in r²SCAN of a compound with moments on an open d shell can be several times too narrow.", "The ground state leaves out spin–orbit coupling, which is strong on Rh, and can change or remove the moments, and with them the order and any gap."]}, "run_times": {"this_property": ["Our DFT code, r²SCAN single point, 145 runs (spin-polarised): from 21 s (20 atoms, 192 k-points) to 7.9 min (40 atoms, 96 k-points) on 16 vCPUs, summing to 7.9 h.", "phonopy, phonon spectrum and thermal properties from given force constants (20 atoms): 3 s on 4 vCPUs (Intel Xeon).", "phonopy, phonon density of states from given force constants (20 atoms): 2 s on 4 vCPUs (Intel Xeon).", "Together these used 126 vCPU-hours."]}}